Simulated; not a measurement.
{"formula": "BaAu10Al2", "space_group": "Fmmm", "property": "plasma frequency and Fermi velocity", "method": {"name": "r²SCAN", "program": "The DFT code and BoltzTraP2 26.3.1", "known_error": "In our tests on 28 metals, its plasma frequencies missed the measured ones by 13% in the median and were mostly too high, most of all in the magnets Fe and FeSn, at 1.7 and 2.6 times the measured."}, "notes": ["BoltzTraP2 interpolated the bands from 2835 irreducible k-points. The sums over the Fermi surface are at 300 K, without spin–orbit coupling. The plasma frequency is Drude's, unscreened. All electrons are taken to have one mean free path λ, which isn't calculated. Correlations that make electrons heavier are left out."], "values": {"plasma_frequency_eV": 4.25, "rms_fermi_velocity_1e5_m_per_s": 7.61, "resistivity_times_mean_free_path_1e-16_ohm_m2": 22.1, "lowest_plasma_frequency_eV": 3.85, "highest_plasma_frequency_eV": 4.49, "resistivity_times_mean_free_path_along_best_axis_1e-16_ohm_m2": 19.1, "resistivity_times_mean_free_path_along_worst_axis_1e-16_ohm_m2": 26.4}, "structure": {"cell": {"a": 5.507, "b": 12.305, "c": 14.884}, "sites": [["Ba", "4a", 0, 0, 0], ["Au", "8e", 0.25, 0.25, 0], ["Au", "16m", 0, 0.115, 0.3737], ["Au", "16m", 0, 0.1613, 0.1748], ["Al", "8d", 0.25, 0, 0.25]], "relaxed_in": "r²SCAN", "starting_structure": "a guess, made by putting other elements into a known structure and scaling its cell"}, "ground_state": {"method": "r²SCAN", "program": "dft", "energy_above_hull_meV_per_atom": 18, "magnetic_order": "none"}, "notes_on_the_results": {"notes": ["The plasma frequency is 4.49 eV along a, 4.37 along b and 3.85 along c, with a root mean square of 4.25. On their own k-mesh, these sums have 0.23 states per eV and atom at the Fermi level.", "The resistivity times λ is 19.1 × 10⁻¹⁶ Ω m² along a, 21.9 along b and 26.4 along c, with a harmonic mean of 22.1."]}, "run_times": {"this_property": ["r²SCAN single point with band energies, 13 runs (13 atoms, 192 k-points): from 11 s (bands at 160 k-points) to 57 s (bands at 709 k-points) on 16 vCPUs, summing to 6.5 min.", "BoltzTraP2, band interpolation and Boltzmann transport, 5 runs (13 atoms, 6 bands): from 10 s (69 irreducible k-points) to 87 s (2,835 irreducible k-points) on 4 vCPUs (AMD EPYC), summing to 2.4 min.", "Together these used 1.9 vCPU-hours."]}}